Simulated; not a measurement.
{"series": "Ir clusters on Si(111), with one H on each top Si atom", "what_changes": "the number of atoms", "about": "These values are gathered from the members' own records, and the series may have further members that aren't given here. A pair of members is compared in the methods that have both. The methods disagree on it if two put it in opposite orders, each by more than any stated margin, and it's otherwise too close to tell if one is within that margin. Signs are counted likewise. A percentage is null where the mean size is within the margin. Agreement between methods doesn't show that they're right.", "quantities": [{"quantity": "energy per atom over the bulk metal, in eV", "methods_and_checks": ["Slab DFT in our DFT code, on the lowest flat and heaped clusters that a search with learned potentials and DFT found. Each semilocal method relaxed those, and any hybrid's or VASP's values are single points. A positive binding is a gain. One that breaks or much stretches a bond of the slab counts as reacted, and is used only where no other was found, or where most clusters react. A cluster is heaped if an atom sits on top of others, or stands over 1.2 Å above one and clearly further from the slab, so an upright one counts. Any other is called flat, and can be tilted, puckered or even three-dimensional. Either may be a saddle. This method missed our own marks against measurements. In r²SCAN+rVV10, dimers' binding on metals had a median error of 47% (0.09 eV; always guessing the measured median gives 34%), too strong in 6 of 14, with the right sign in 10 of 11 changes over 0.1 eV. Lone atoms' binding, nearly all on metals, had a median error of 26% (0.53 eV; always guessing the measured median gives 15%), too strong in 21 of 26, with the right sign in 48 of 62 changes over 0.1 eV. Whether the flat cluster of six is the lower gave the observed wetting in 50 of 59 pairs, and wrongly said 'wets' in 9 and 'does not wet' in 0, while guessing that metals alone are wetted gets 50. No nitride, silica or passivated face was among these. The search can miss a form's lowest cluster, and the slab, its mesh or a sheet's cell can be too small. A search of twice the effort from another seed, on 25 random pairs whose surface mostly stays intact, ended over 0.1 eV lower for 8 of 129 structures and as much higher for 1 (by at most 1.2 eV, or 11% of that one's binding against free atoms). It found 6 forms that the first hadn't, and missed 3. With a denser mesh (and a metal one layer thicker) or a wider sheet, the binding per atom of 12 clusters of four against free atoms moved by at most 0.09 eV (2%). Heaped less flat moved by at most 0.11 eV (10% of its mean size), but for one case whose new search missed the lowest heap, by 2.0 eV."], "members": [{"member": "2 atoms", "note": "The surface reacts, and a lower structure may well have been missed.", "r²SCAN+rVV10": 1.4, "PBEsol": 1.17, "rev-vdW-DF2": 1.34}, {"member": "3 atoms", "note": "The surface reacts, and a lower structure may well have been missed.", "r²SCAN+rVV10": 0.91, "PBEsol": 0.7, "rev-vdW-DF2": 0.88}], "agreement": {"margin": 0.04, "all methods": {"on_each_member's_sign": {"agree": 2, "disagree": 0}, "on_each_pair's_order": {"agree": 1, "disagree": 0}}, "PBEsol against r²SCAN+rVV10": {"on_each_member's_sign": {"agree": 2, "disagree": 0}, "on_each_pair's_order": {"agree": 1, "disagree": 0}, "mean_difference": -0.22, "mean_absolute_difference_as_percent_of_the_mean_size": 19.0, "mean_absolute_difference_in_changes_between_members_as_percent_of_their_mean_size": 4.1}, "rev-vdW-DF2 against r²SCAN+rVV10": {"on_each_member's_sign": {"agree": 2, "disagree": 0}, "on_each_pair's_order": {"agree": 1, "disagree": 0}, "mean_difference": -0.045, "mean_absolute_difference_as_percent_of_the_mean_size": 3.9, "mean_absolute_difference_in_changes_between_members_as_percent_of_their_mean_size": 6.1}}}]}